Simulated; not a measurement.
{"formula": "Sr3LaP3", "space_group": "P2_13", "property": "infrared spectrum", "method": {"name": "r²SCAN+rVV10, from the harmonic vibrations at Γ and the Born charges, with the response to a field in r²SCAN", "program": "dft", "known_error": "In our tests of r²SCAN on 200 measured infrared and Raman lines of 41 crystals, half of the frequencies were within 1.6% and nine in ten within 7%, soft ones worst, but no intensity was compared with a measurement."}, "notes": ["By symmetry, the optical modes are 7A + 7E, seen in Raman spectra alone; and 20T, seen in both Raman and infrared spectra.", "Only a few kinds of bond are examined in naming a mode's motion, so it may also stretch others.", "The lines are at their harmonic, transverse frequencies. Stability away from Γ wasn't calculated. Intensities are areas, averaged over directions and for a mole of the formula as it's written. A relative one has the largest as 100, and is null where symmetry forbids the line. Only the main shares of the kinetic energy are given.", "The remaining notes are on the crystal's structure and ground state.", "The gap in r²SCAN+rVV10 is typically 20 to 30% too narrow, by our tests."], "caution": "Some of these results are doubtful; see the notes after them.", "values": {"infrared_active_lines": 20, "strongest_line_cm-1": 153, "its_intensity_km_per_mol": 1657, "total_intensity_km_per_mol": 4580, "highest_polar_longitudinal_frequency_cm-1": 297, "lines": [{"frequency_cm-1": 56, "symmetry": "E", "relative_intensity": null, "raman_active": true, "kinetic_energy": "La 59%, Sr 33%"}, {"frequency_cm-1": 61, "symmetry": "T", "relative_intensity": 0, "raman_active": true, "kinetic_energy": "La 57%, Sr 35%"}, {"frequency_cm-1": 69, "symmetry": "E", "relative_intensity": null, "raman_active": true, "kinetic_energy": "Sr 90%"}, {"frequency_cm-1": 74, "symmetry": "T", "relative_intensity": 2, "raman_active": true, "kinetic_energy": "La 58%, Sr 35%"}, {"frequency_cm-1": 78, "symmetry": "A", "relative_intensity": null, "raman_active": true, "kinetic_energy": "La 76%, Sr 19%"}, {"frequency_cm-1": 78, "symmetry": "T", "relative_intensity": 0, "raman_active": true, "kinetic_energy": "Sr 88%"}, {"frequency_cm-1": 85, "symmetry": "T", "relative_intensity": 0, "raman_active": true, "kinetic_energy": "Sr 88%"}, {"frequency_cm-1": 92, "symmetry": "A", "relative_intensity": null, "raman_active": true, "kinetic_energy": "Sr 90%"}, {"frequency_cm-1": 100, "symmetry": "A", "relative_intensity": null, "raman_active": true, "kinetic_energy": "Sr 94%"}, {"frequency_cm-1": 107, "symmetry": "T", "relative_intensity": 4, "raman_active": true, "kinetic_energy": "La 50%, Sr 47%"}, {"frequency_cm-1": 108, "symmetry": "T", "relative_intensity": 15, "raman_active": true, "kinetic_energy": "Sr 73%, P 16%"}, {"frequency_cm-1": 118, "symmetry": "E", "relative_intensity": null, "raman_active": true, "kinetic_energy": "Sr 70%, P 17%"}, {"frequency_cm-1": 120, "symmetry": "T", "relative_intensity": 0, "raman_active": true, "kinetic_energy": "Sr 81%, La 15%"}, {"frequency_cm-1": 126, "symmetry": "T", "relative_intensity": 0, "raman_active": true, "kinetic_energy": "Sr 85%"}, {"frequency_cm-1": 136, "symmetry": "A", "relative_intensity": null, "raman_active": true, "kinetic_energy": "Sr 88%"}, {"frequency_cm-1": 137, "symmetry": "T", "relative_intensity": 0, "raman_active": true, "kinetic_energy": "Sr 67%, La 19%"}, {"frequency_cm-1": 143, "symmetry": "T", "relative_intensity": 10, "raman_active": true, "kinetic_energy": "Sr 68%, P 30%"}, {"frequency_cm-1": 153, "symmetry": "T", "relative_intensity": 100, "raman_active": true, "kinetic_energy": "P 61%, Sr 30%", "motion": "stretches Sr–P"}, {"frequency_cm-1": 153, "symmetry": "E", "relative_intensity": null, "raman_active": true, "kinetic_energy": "Sr 47%, P 45%", "motion": "stretches Sr–P"}, {"frequency_cm-1": 156, "symmetry": "T", "relative_intensity": 17, "raman_active": true, "kinetic_energy": "Sr 75%, P 17%"}, {"frequency_cm-1": 164, "symmetry": "T", "relative_intensity": 0, "raman_active": true, "kinetic_energy": "P 60%, Sr 31%"}, {"frequency_cm-1": 166, "symmetry": "E", "relative_intensity": null, "raman_active": true, "kinetic_energy": "Sr 49%, P 38%"}, {"frequency_cm-1": 168, "symmetry": "T", "relative_intensity": 5, "raman_active": true, "kinetic_energy": "P 68%, Sr 21%", "motion": "stretches Sr–P"}, {"frequency_cm-1": 179, "symmetry": "A", "relative_intensity": null, "raman_active": true, "kinetic_energy": "P 99%", "motion": "stretches Sr–P"}, {"frequency_cm-1": 220, "symmetry": "T", "relative_intensity": 86, "raman_active": true, "kinetic_energy": "P 89%", "motion": "stretches Sr–P"}, {"frequency_cm-1": 226, "symmetry": "E", "relative_intensity": null, "raman_active": true, "kinetic_energy": "P 92%", "motion": "stretches Sr–P and La–P"}, {"frequency_cm-1": 233, "symmetry": "E", "relative_intensity": null, "raman_active": true, "kinetic_energy": "P 91%", "motion": "stretches Sr–P"}, {"frequency_cm-1": 234, "symmetry": "T", "relative_intensity": 1, "raman_active": true, "kinetic_energy": "P 94%", "motion": "stretches Sr–P"}, {"frequency_cm-1": 242, "symmetry": "A", "relative_intensity": null, "raman_active": true, "kinetic_energy": "P 96%", "motion": "stretches Sr–P and La–P"}, {"frequency_cm-1": 244, "symmetry": "A", "relative_intensity": null, "raman_active": true, "kinetic_energy": "P 94%", "motion": "stretches Sr–P"}, {"frequency_cm-1": 248, "symmetry": "T", "relative_intensity": 22, "raman_active": true, "kinetic_energy": "P 97%", "motion": "stretches Sr–P and La–P"}, {"frequency_cm-1": 254, "symmetry": "T", "relative_intensity": 10, "raman_active": true, "kinetic_energy": "P 95%", "motion": "stretches Sr–P"}, {"frequency_cm-1": 257, "symmetry": "T", "relative_intensity": 0, "raman_active": true, "kinetic_energy": "P 93%", "motion": "stretches Sr–P"}, {"frequency_cm-1": 273, "symmetry": "T", "relative_intensity": 4, "raman_active": true, "kinetic_energy": "P 95%", "motion": "stretches La–P and Sr–P"}]}, "structure": {"cell": {"a": 9.18}, "sites": [["Sr", "4a", 0.0658, 0.0658, 0.0658], ["Sr", "4a", 0.5692, 0.5692, 0.5692], ["Sr", "4a", 0.8138, 0.8138, 0.8138], ["La", "4a", 0.3126, 0.3126, 0.3126], ["P", "12b", 0.0079, 0.2505, 0.3783]], "relaxed_in": "r²SCAN+rVV10", "starting_structure": "a guess, made by putting other elements into another crystal's structure, and relaxing or resizing it with learned potentials"}, "ground_state": {"method": "r²SCAN+rVV10", "program": "dft", "energy_above_hull_meV_per_atom": 7, "magnetic_order": "none"}, "notes_on_the_results": {"notes": ["The second strongest line, at 220 cm⁻¹, is 86% as strong as the strongest, so a small error could make them change places.", "The Born charges, as means over directions and each element's atoms, are 2.29 for Sr, 3.89 for La and −3.58 for P. A flat surface's strongest phonon polariton, at which the permittivity is −1, lies at 291 cm⁻¹, and most of its motion is that of lines of higher frequency than the one at 153 cm⁻¹.", "The remaining notes are on the crystal's structure and ground state.", "The crystal lies 7 meV per atom above another structure of this formula, one from our own calculations in space group R3c."]}, "run_times": {"this_property": ["r²SCAN+rVV10 finite-difference Γ-point phonons with their ground state (28 atoms, 3×3×3 k-mesh): 4.9 min on 16 vCPUs (Intel Xeon).", "r²SCAN DFPT permittivity and Born charges with their ground state (28 atoms, 3×3×3 k-mesh, further k-points of its own for the field's response): 30 s on 16 vCPUs (AMD EPYC).", "Together these used 86 vCPU-minutes."]}}